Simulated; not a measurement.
{"formula": "LaRhPtSb2", "space_group": "P4/nmm", "property": "plasma frequency and Fermi velocity", "method": {"name": "r²SCAN", "program": "The DFT code and BoltzTraP2 26.3.1", "known_error": "In our tests on 28 metals, its plasma frequencies missed the measured ones by 13% in the median and were mostly too high, most of all in the magnets Fe and FeSn, at 1.7 and 2.6 times the measured."}, "notes": ["BoltzTraP2 interpolated the bands from 5481 irreducible k-points. The sums over the Fermi surface are at 300 K, without spin–orbit coupling. The plasma frequency is Drude's, unscreened. All electrons are taken to have one mean free path λ, which isn't calculated. Correlations that make electrons heavier are left out.", "These are the figures of the magnetic order that is given, and can change much with that order.", "The remaining notes are on the crystal's structure and ground state.", "The magnetic orders were compared without spin–orbit coupling, which is strong on Rh, and can change which is lowest."], "caution": "The crystal's structure or ground state is in some doubt; see the notes after the results.", "values": {"plasma_frequency_eV": 3.11, "rms_fermi_velocity_1e5_m_per_s": 4.7, "resistivity_times_mean_free_path_1e-16_ohm_m2": 27.1, "lowest_plasma_frequency_eV": 2.53, "highest_plasma_frequency_eV": 3.37, "resistivity_times_mean_free_path_along_best_axis_1e-16_ohm_m2": 22.8, "resistivity_times_mean_free_path_along_worst_axis_1e-16_ohm_m2": 43.7}, "structure": {"origin_choice": 2, "cell": {"a": 4.573, "c": 10.756}, "sites": [["La", "2c", 0.25, 0.25, 0.2369], ["Pt", "2c", 0.25, 0.25, 0.6307], ["Rh", "2a", 0.75, 0.25, 0], ["Sb", "2b", 0.75, 0.25, 0.5], ["Sb", "2c", 0.25, 0.25, 0.874]], "relaxed_in": "r²SCAN", "starting_structure": "a guess, made by putting other elements into a known structure and scaling its cell"}, "ground_state": {"method": "r²SCAN", "program": "dft", "energy_above_hull_meV_per_atom": 64, "magnetic_order": "antiferromagnetic", "kind_of_order_is_decided_in_this_method": false}, "notes_on_the_results": {"notes": ["The plasma frequency is 3.37 eV in the ab plane and 2.53 along c, with a root mean square of 3.11. On their own k-mesh, these sums have 0.38 states per eV and atom at the Fermi level.", "The resistivity times λ is 22.8 × 10⁻¹⁶ Ω m² in the ab plane and 43.7 along c, with a harmonic mean of 27.1.", "The remaining notes are on the crystal's structure and ground state.", "The magnetic order is undecided, since the lowest states are too close to rank with confidence. DFT often gives a metal weak moments that the real one lacks, so this one's may not be real."]}, "run_times": {"this_property": ["r²SCAN single point with band energies, 34 runs (20 atoms, 256 k-points, spin-polarised): from 53 s (bands at 30 k-points) to 6.0 min (bands at 363 k-points) on 16 vCPUs, summing to 86 min.", "BoltzTraP2, band interpolation and Boltzmann transport, 6 runs (20 atoms, 20 bands): from 3 s (30 irreducible k-points) to 45 s (2,175 irreducible k-points) on 4 vCPUs (AMD EPYC), summing to 75 s.", "BoltzTraP2, band interpolation and Boltzmann transport (20 atoms, 20 bands, 5,481 irreducible k-points): 3.1 min on 32 vCPUs (AMD EPYC).", "Together these used 25 vCPU-hours."]}}